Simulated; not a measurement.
{"formula": "Ca2Al2Hf2O9", "space_group": "Pbcn", "property": "effective masses", "method": {"name": "r²SCAN without spin–orbit coupling or phonons, as the bare bands' conductivity masses, averaged over each edge's carriers at 300 K", "program": "The DFT code and BoltzTraP2 26.3.1", "known_error": "We have no test on bands as narrow as its holes', whose masses depend strongly on the functional, and whose real carriers often hop as small polarons, while in our tests the electrons' masses of 12 semiconductors were 8% off HSE06's."}, "notes": ["A carrier's mass is the harmonic mean over directions.", "The distance to the next band is the least at one k-point, among the states within 0.1 eV of the edge.", "Coordinates of k are in the reciprocal axes of the conventional cell.", "The remaining notes are on the crystal's structure and ground state.", "The gap in r²SCAN is typically 20 to 30% too narrow, by our tests."], "caution": "Some of these results are doubtful; see the notes after them.", "structure": {"cell": {"a": 9.074, "b": 5.53, "c": 14.904}, "sites": [["Ca", "8d", 0.0643, 0.1392, 0.1442], ["Al", "8d", 0.1586, 0.3073, 0.528], ["Hf", "8d", 0.1537, 0.3587, 0.8326], ["O", "4c", 0, 0.4816, 0.25], ["O", "8d", 0.0125, 0.2318, 0.9266], ["O", "8d", 0.1636, 0.3108, 0.4095], ["O", "8d", 0.1645, 0.0309, 0.7724], ["O", "8d", 0.2279, 0.4227, 0.0723]], "relaxed_in": "r²SCAN", "starting_structure": "a guess, made by putting other elements into another crystal's structure, and relaxing or resizing it with learned potentials"}, "values": {"electron_mass_mₑ": 2.8, "electron_masses_by_direction_mₑ": {"along b": 1.5, "along c": 4.0, "along a": 5.9}, "electron_density_of_states_mass_mₑ": 4.3, "effective_density_of_conduction_states_at_300_K_per_cm3": 2.2e+20, "conduction_bottom_at": "near k = (0, 0.39, 0)", "distance_to_the_next_conduction_band_eV": 0.0, "hole_mass_mₑ": 4.6, "hole_masses_by_direction_mₑ": {"along a": 3.1, "along c": 4.5, "along b": 9.5}, "hole_density_of_states_mass_mₑ": 4.2, "effective_density_of_valence_states_at_300_K_per_cm3": 2.1e+20, "valence_top_at": "Γ", "distance_to_the_next_valence_band_eV": 0.0}, "ground_state": {"method": "r²SCAN", "program": "dft", "energy_above_hull_meV_per_atom": 0, "magnetic_order": "none"}, "notes_on_the_results": {"notes": ["HSE06 puts the conduction bottom at Γ, so the electrons' masses may differ from these."]}, "run_times": {"this_property": ["r²SCAN single point with band energies, 6 runs (60 atoms, 12 k-points): from 41 s (bands at 22 k-points) to 4.2 min (bands at 320 k-points) on 16 vCPUs (AMD EPYC), summing to 14 min.", "r²SCAN single point with band energies (60 atoms, 12 k-points, bands at 1 k-point): 71 s on 4 vCPUs (Intel Xeon).", "BoltzTraP2, band interpolation and Boltzmann transport (60 atoms, 24 bands, 479 irreducible k-points): 12 s on 4 vCPUs (AMD EPYC).", "Together these used 3.9 vCPU-hours."]}}